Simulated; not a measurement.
{"material": "P4/nmm CuMnAs(001) on R-3m BaTiF₆(10-10)", "family": "metals on semiconductors and insulators", "design": {"substrate": "BaTiF6", "film": "CuMnAs", "fit": 1}, "method": "One abrupt interface between two stoichiometric slabs in vacuum, at 0 K, with the film strained to the substrate. Indices are on the axes of each space group's standard setting. Each crystal was relaxed beforehand in r²SCAN+rVV10 in VASP. The learned potential PET-MAD ranked its faces and endings, and with D3 chose the arrangement, and but for magnetic metals and some other magnets set the film's thinning and inner displacements and each slab's far face, which DFT holds as they are. r²SCAN+rVV10 in our DFT code (PAW, 480 eV, dipole correction) relaxed up to 6 Å on each side of the interface, and the same atoms of each slab alone, for up to three pairs of endings. The values are those of the pair with the highest work of separation less the cost of its two cuts, which is the potential's less what the bare slabs gain in DFT. Band edges are those of the unstrained bulk crystals in HSE06, plus any spin–orbit shift from r²SCAN in VASP, lined up by the atoms' potentials in each slab's middle, and followed to the interface along any field there.", "check_against_measurements": {"summary": "The barriers were compared with published measurements on 249 pairs, whatever face was measured and with a pair's two barriers related by its measured gap, and were 0.45 eV off for electrons and 0.53 for holes (root mean square), with the largest misses on wide gaps. Their differences between two substrates under one metal beat predicting none, though for electrons only narrowly without the gaps of over 5 eV, but those between two metals on one substrate didn't: they were 0.44 eV off against 0.38, though 70% of those measured at 0.2 eV or more had the right sign. The works were compared with those of 62 pairs, mostly from liquid drops on ceramics or glass and then raised by 28% (the median by which the solid metals' calculated surface energies exceed their liquids' measured surface tensions), and were 0.76 J/m² too high on average, most of all on nitrides, SiC and diamond, and their differences were worse than predicting none (1.04 against 0.54 J/m²). The dipole is unchecked. Where two metals' barriers were calculated to differ by 0.65 eV or more, the measured difference was typically a third of that, so a ranking of metals is the calculation's, and may not hold in real contacts. The 25 electron barriers that were calculated at 0.6 eV or less, with 1.5 eV or more for holes, were 0.5 eV too low on average. About a fifth of the library was added after this comparison: most of its magnets, ordered alloys and semimetals, every crystal of over 24 atoms, and those with Pr, Nd or a noble gas. Eleven electron barriers with those metals, seven of them Cr's, were then 0.77 eV off, or 0.43 without Cr on BN, which was 2.2 eV too low. Three more were stopped unfinished.", "properties": {"electron barrier": {"bar": "missed, with an error in a change of substrate of 0.63 eV, against a bar of 0.40 and 1.31 for predicting no change", "least_change_taken_as_resolved": "0.65 eV"}, "hole barrier": {"bar": "missed, with an error in a change of substrate of 0.80 eV, against a bar of 0.40 and 1.71 for predicting no change", "least_change_taken_as_resolved": "0.8 eV"}}, "failed": {"a barrier's change between two metals on one substrate": "an error of 0.44 eV, against a bar of 0.40 and 0.38 for predicting no change", "work of separation": "an error in a change of 1.04 J/m², against a bar of 0.45 and 0.54 for predicting no change"}}, "known_limit": "Against measurements of liquid metals on crystals with a gap, this method's works of separation did worse than predicting no change. They are those of ideal, clean faces, and can be many times the measured ones, above all on diamond, SiC and nitrides.", "warnings": ["r²SCAN often makes a magnetic metal's moments too large, as it may CuMnAs's.", "Nothing tests how far the two crystals would react in time, or whether this interface could be grown. Other faces, endings or oxygen contents can give very different values."], "caution": "Some of these results are doubtful; see the notes after them.", "substrate": {"formula": "BaTiF6", "space_group": "R-3m", "lattice_lengths_A": [7.346, 7.346, 7.177], "face": "(10-10)", "cells_in_the_ending": 1, "outer_planes_before_relaxing": "F, F₂ at 0.7 Å, BaTi at 1.5 Å, F₃ at 2.2 Å (the cut goes through a plane of F₃, and leaves it partly filled, with F)", "on_the_relaxed_bare_face": "each element's outermost atom lies at a depth of 0.0 Å for F, 1.3 Å for Ti and 1.6 Å for Ba", "hse06_gap_eV": 6.64, "r2scan_rvv10_gap_without_spin_orbit_coupling_eV": 4.98, "spin_orbit_coupling_included": true, "bare_ionisation_energy_eV": 10.59, "bare_electron_affinity_eV": 3.95}, "film": {"formula": "CuMnAs", "space_group": "P4/nmm", "lattice_lengths_A": [3.777, 3.777, 6.269], "face": "(001)", "cells_in_the_ending": 1, "outer_planes_before_relaxing": "Cu₂, As at 1.7 Å, Mn at 2.1 Å", "on_the_relaxed_bare_face": "each element's outermost atom lies at a depth of 0.0 Å for Cu, 1.7 Å for As and 2.1 Å for Mn", "space_group_note": "The group is that without the spins. The cell was relaxed in a magnetic order of lower symmetry.", "note": "The lattice lengths are the unstrained crystal's, and the bare levels the strained film's.", "bare_work_function_eV": 5.02}, "fit": "4 cells of CuMnAs(001) on 1 of BaTiF₆(10-10), with [010] along [0001], in 52.7 Å² and 120 atoms; the film is strained by −2.8% and −5.0% in the plane and +4.3% along its normal", "values": {"electron_barrier_eV": 0.62, "hole_barrier_eV": 6.02, "work_of_separation_J_per_m2": 0.36, "shortest_distance_across_A": 2.06, "interface_dipole_eV": 0.44}, "standard_errors": {"electron_barrier_eV": 0.2, "hole_barrier_eV": 0.2, "interface_dipole_eV": 0.2}, "definitions": {"electron_barrier_eV": "The substrate's conduction edge less the Fermi level.", "hole_barrier_eV": "The Fermi level less the substrate's valence edge.", "work_of_separation_J_per_m2": "The energy to part the interface into two relaxed slabs, with the film still strained.", "shortest_distance_across_A": "The shortest distance between an atom of the substrate and one of the film.", "interface_dipole_eV": "How far joining raises the film's levels against the substrate's, from where a common vacuum level puts them.", "standard_errors": "Rough allowances for tied endings, a field in a slab, charge in r²SCAN's bands or a semimetal's gap on the k-mesh. They aren't statistical, and leave out the method's own error."}, "search": ["the learned potential PET-MAD, with D3's dispersion, relaxed 32 placings of 2 pairs of endings, and has a work of separation of 0.44 J/m² for this one", "BaTiF₆ ends, before relaxing and in one cell of its face, in F, F₂ at 0.7 Å, BaTi at 1.5 Å, F₃ at 2.2 Å (the cut goes through a plane of F₃, and leaves it partly filled, with F)", "CuMnAs ends, before relaxing and in one cell of its face, in Cu₂, As at 1.7 Å, Mn at 2.1 Å", "the potential has no spin, and was given Ti in place of Mn", "in the search, magnetic CuMnAs kept its bulk's structure throughout"], "other_endings": ["in the same DFT with CuMnAs ending in As, Mn at 0.5 Å, Mn at 2.5 Å, As at 3.0 Å, which ranks 0.16 J/m² behind: electron barrier 0.77 eV, hole barrier 5.87 eV, dipole +0.43 eV and work of separation 0.25 J/m², with a bare work function of 5.15 eV for CuMnAs and Mn–F nearest across (its joined cell's furthest atom, of F, moved 0.37 Å)"], "bonding": "shortest distance across 2.06 Å (Cu–F, the film's atom first); contacts within 1.17 times their covalent radii and 0.7 Å of both atoms' shortest: Cu–F 3.8 per nm² at 2.06–2.14 Å, Cu–Ba 1.9 per nm² at 3.92 Å", "magnetism": ["bulk CuMnAs is antiferromagnetic, with 4.0 µB on Mn, which came lowest from 8 collinear starts in VASP's r²SCAN before it was relaxed, by 18 meV for each magnetic atom; longer and non-collinear orders weren't tried, and the real crystal's may differ", "in our DFT code's spheres, which differ from VASP's, its magnetic atoms nearest the interface have 3.7 to 3.8 µB on Mn, against 3.8 µB on Mn at the bare face; inside the slab they have 3.7 to 3.8 µB on Mn", "CuMnAs's cells are counted as magnetic ones, and its slab's moments needn't cancel", "with spins started as in the bulk, the joined cell has 0.8 µB, and its parts 1.4"], "moments_of_the_structures_atoms_bohr_magnetons": [-0.0, -0.0, -0.0, 0.0, 0.0, -0.0, -0.0, -0.0, -0.0, -0.0, 0.0, 0.0, 0.0, 0.0, -0.0, -0.0, -0.0, -0.0, -0.0, 0.0, 0.0, -0.0, -0.0, -0.0, -0.0, -0.0, -0.0, 0.0, 0.0, -0.0, -0.0, -0.0, -0.0, -0.0, -0.0, 0.0, 0.0, -0.0, -0.0, -0.0, -0.0, -0.0, -0.0, 0.0, 0.01, 0.0, -0.0, -0.0, -0.0, -0.0, -0.0, -0.0, 0.06, 0.0, -0.0, -0.0, -0.0, -0.0, 0.0, 0.0, -0.0, 0.0, -0.0, -0.0, 0.0, 0.0, 0.0, 0.0, 0.05, 0.0, -0.0, 0.0, -0.09, 3.97, -3.88, 0.04, 0.0, 0.01, -0.01, 3.74, -3.8, 0.02, 0.0, 0.01, -0.09, 3.97, -3.88, 0.04, 0.0, 0.01, -0.0, 3.78, -3.77, 0.03, 0.01, 0.01, -0.09, 3.97, -3.88, 0.04, 0.0, 0.01, -0.0, 3.77, -3.76, 0.02, 0.0, 0.01, -0.09, 3.97, -3.88, 0.04, 0.0, 0.01, -0.01, 3.8, -3.72, 0.02, -0.01, 0.0], "structure": {"cell_A": [[7.177, 0.0, 0.0], [0.0, 7.346, 0.0], [0.0, 0.0, 48.0]], "symbols": "F F F Ba Ti F F F F F F Ba Ti F F F F F F Ba Ti F F F F F F Ba Ti F F F F F F Ba Ti F F F F F F Ba Ti F F F F F F Ba Ti F F F F F F Ba Ti F F F F F F Ba Ti F F F As Mn Mn As Cu Cu As Mn Mn As Cu Cu As Mn Mn As Cu Cu As Mn Mn As Cu Cu As Mn Mn As Cu Cu As Mn Mn As Cu Cu As Mn Mn As Cu Cu As Mn Mn As Cu Cu", "substrate_atoms": 72, "positions_from_the_learned_potential_A": [[4.72, 0.0, 7.37], [7.17, 1.25, 8.02], [0.01, 6.11, 8.02], [2.39, 0.0, 8.98], [6.0, 0.0, 8.69], [7.14, 3.68, 9.53], [4.88, 6.01, 9.51], [4.88, 1.34, 9.51], [2.31, 4.94, 10.06], [2.31, 2.41, 10.06], [7.06, 0.0, 10.29], [4.8, 3.68, 10.95], [1.18, 3.68, 10.89], [2.44, 0.0, 11.61], [0.13, 2.38, 11.73], [0.13, 4.97, 11.73], [4.7, 1.29, 12.33], [4.7, 6.06, 12.33], [2.38, 3.68, 12.34], [7.16, 0.0, 13.03], [3.59, 7.35, 13.11], [4.85, 3.67, 13.72], [2.46, 6.05, 13.84], [2.46, 1.29, 13.84], [7.11, 4.97, 14.46], [7.11, 2.38, 14.46], [4.72, 7.35, 14.58], [2.39, 3.67, 15.21], [5.98, 3.67, 15.21], [0.07, 7.35, 15.84], [4.85, 2.38, 15.96], [4.85, 4.97, 15.96], [2.33, 1.29, 16.58], [2.33, 6.05, 16.58], [7.11, 3.67, 16.7], [4.78, 7.35, 17.33], [1.2, 7.35, 17.33], [2.46, 3.67, 17.96], [0.07, 6.05, 18.08], [0.07, 1.29, 18.08], [4.72, 4.97, 18.71], [4.72, 2.38, 18.71], [2.33, 7.35, 18.83], [0.0, 3.67, 19.45], [3.59, 3.67, 19.45], [4.85, 7.35, 20.08], [2.46, 2.38, 20.2], [2.46, 4.97, 20.2], [7.11, 1.29, 20.83], [7.11, 6.05, 20.83], [4.72, 3.67, 20.95], [2.4, 7.32, 21.49], [5.99, 0.01, 21.53], [0.03, 3.63, 22.39], [4.88, 6.09, 22.38], [4.86, 1.29, 22.31], [2.32, 4.84, 22.89], [2.22, 2.22, 23.13], [7.14, 0.03, 23.05], [4.79, 3.68, 23.61], [1.25, 3.65, 23.82], [2.46, 6.98, 24.52], [0.06, 2.46, 24.73], [0.17, 4.98, 24.62], [4.61, 1.26, 25.02], [4.82, 5.98, 25.28], [2.5, 3.73, 25.17], [0.01, 0.04, 25.66], [3.62, 7.29, 25.91], [2.9, 6.06, 27.11], [2.38, 1.13, 26.61], [4.96, 0.3, 27.26], [6.76, 4.08, 40.63], [1.38, 2.24, 40.14], [6.76, 4.08, 38.04], [1.38, 2.24, 37.55], [1.38, 4.08, 35.82], [6.76, 2.24, 35.82], [6.76, 4.08, 34.1], [1.38, 2.24, 33.6], [6.76, 4.08, 31.51], [1.38, 2.24, 31.01], [1.38, 4.08, 29.29], [6.76, 2.24, 29.29], [3.17, 4.08, 40.63], [4.97, 2.24, 40.14], [3.17, 4.08, 38.04], [4.97, 2.24, 37.55], [4.97, 4.08, 35.82], [3.17, 2.24, 35.82], [3.17, 4.08, 34.1], [4.97, 2.24, 33.6], [3.17, 4.08, 31.51], [4.97, 2.24, 31.01], [4.97, 4.08, 29.29], [3.17, 2.24, 29.29], [6.76, 0.4, 40.63], [1.38, 5.91, 40.14], [6.76, 0.4, 38.04], [1.38, 5.91, 37.55], [1.38, 0.4, 35.82], [6.76, 5.91, 35.82], [6.76, 0.4, 34.1], [1.38, 5.91, 33.6], [6.76, 0.4, 31.51], [1.38, 5.91, 31.01], [1.38, 0.4, 29.29], [6.76, 5.91, 29.29], [3.17, 0.4, 40.63], [4.97, 5.91, 40.14], [3.17, 0.4, 38.04], [4.97, 5.91, 37.55], [4.97, 0.4, 35.82], [3.17, 5.91, 35.82], [3.17, 0.4, 34.1], [4.97, 5.91, 33.6], [3.17, 0.4, 31.51], [4.97, 5.91, 31.01], [4.97, 0.4, 29.29], [3.17, 5.91, 29.29]], "relaxed_positions_A": [[4.72, 0.0, 7.37], [7.17, 1.25, 8.02], [0.01, 6.11, 8.02], [2.39, 0.0, 8.98], [6.0, 0.0, 8.69], [7.14, 3.68, 9.53], [4.88, 6.01, 9.51], [4.88, 1.34, 9.51], [2.31, 4.94, 10.06], [2.31, 2.41, 10.06], [7.06, 0.0, 10.29], [4.8, 3.68, 10.95], [1.18, 3.68, 10.89], [2.44, 0.0, 11.61], [0.13, 2.38, 11.73], [0.13, 4.97, 11.73], [4.7, 1.29, 12.33], [4.7, 6.06, 12.33], [2.38, 3.68, 12.34], [7.16, 0.0, 13.03], [3.59, 7.35, 13.11], [4.85, 3.67, 13.72], [2.46, 6.05, 13.84], [2.46, 1.29, 13.84], [7.11, 4.97, 14.46], [7.11, 2.38, 14.46], [4.72, 7.35, 14.58], [2.39, 3.67, 15.21], [5.98, 3.67, 15.21], [0.07, 7.35, 15.84], [4.85, 2.38, 15.96], [4.85, 4.97, 15.96], [2.33, 1.29, 16.58], [2.33, 6.05, 16.58], [7.11, 3.67, 16.7], [4.78, 7.35, 17.33], [1.2, 7.35, 17.33], [2.46, 3.67, 17.96], [0.07, 6.05, 18.08], [0.07, 1.29, 18.08], [4.72, 4.97, 18.71], [4.72, 2.38, 18.71], [2.33, 7.35, 18.83], [0.0, 3.67, 19.45], [3.59, 3.67, 19.45], [4.85, 7.35, 20.08], [2.46, 2.38, 20.2], [2.46, 4.97, 20.2], [7.11, 1.29, 20.83], [7.11, 6.05, 20.83], [4.72, 3.67, 20.95], [2.39, 7.32, 21.59], [5.98, 0.01, 21.56], [0.04, 3.63, 22.37], [4.86, 6.07, 22.37], [4.85, 1.31, 22.31], [2.33, 4.84, 22.88], [2.23, 2.23, 23.11], [7.13, 0.03, 23.07], [4.8, 3.68, 23.68], [1.24, 3.65, 23.83], [2.44, 7.0, 24.53], [0.06, 2.45, 24.7], [0.16, 4.99, 24.6], [4.62, 1.27, 25.02], [4.81, 5.99, 25.27], [2.49, 3.75, 25.17], [-0.0, 0.03, 25.75], [3.61, 7.32, 25.95], [2.87, 6.07, 27.13], [2.36, 1.16, 26.6], [4.92, 0.32, 27.29], [6.76, 4.07, 40.52], [1.38, 2.24, 40.03], [6.76, 4.07, 37.93], [1.38, 2.24, 37.44], [1.38, 4.07, 35.71], [6.76, 2.24, 35.71], [6.76, 4.07, 33.96], [1.4, 2.23, 33.5], [6.76, 4.08, 31.47], [1.39, 2.23, 31.06], [1.3, 4.05, 29.35], [6.79, 2.29, 29.34], [3.18, 4.07, 40.52], [4.97, 2.24, 40.03], [3.18, 4.07, 37.93], [4.97, 2.24, 37.44], [4.97, 4.07, 35.71], [3.18, 2.24, 35.71], [3.18, 4.08, 33.97], [4.96, 2.24, 33.46], [3.18, 4.09, 31.44], [4.96, 2.22, 30.99], [5.05, 4.05, 29.34], [3.15, 2.34, 29.38], [6.76, 0.4, 40.52], [1.38, 5.91, 40.03], [6.76, 0.4, 37.93], [1.38, 5.91, 37.44], [1.38, 0.4, 35.71], [6.76, 5.91, 35.71], [6.76, 0.4, 33.98], [1.39, 5.92, 33.47], [6.75, 0.39, 31.48], [1.42, 5.92, 31.0], [1.24, 0.42, 29.39], [6.8, 5.85, 29.34], [3.18, 0.4, 40.52], [4.97, 5.91, 40.03], [3.18, 0.4, 37.93], [4.97, 5.91, 37.44], [4.97, 0.4, 35.71], [3.18, 5.91, 35.71], [3.19, 0.39, 33.96], [4.97, 5.91, 33.43], [3.17, 0.4, 31.42], [4.93, 5.93, 30.94], [5.12, 0.42, 29.34], [3.13, 5.77, 29.24]], "largest_force_eV_per_A": 0.074}, "notes_on_the_results": {"warnings": ["BaTiF₆'s bare levels, and so the dipole, are those of its partly filled plane, and may be far from a real surface's. So may the line-up, where the crystals hardly bond.", "The Fermi level has reached r²SCAN's own conduction band, whose carriers hold it back, so the barriers are less sure. The edges are read just behind the relaxed atoms."]}, "run_times": ["structure search with the learned potential PET-MAD and D3 (120 atoms): 249 s on 16 vCPUs (AMD EPYC).", "r²SCAN+rVV10 potentials and edges of a bulk crystal in our DFT code (8 atoms): 5 s on 16 vCPUs (AMD EPYC).", "HSE06 band edges of a bulk crystal in our DFT code (8 atoms): 7 s on 16 vCPUs (AMD EPYC).", "r²SCAN+rVV10 relaxation of a slab in our DFT code, 5 runs (48 to 120 atoms): 75 to 1,563 s each on 16 vCPUs (Intel Xeon).", "r²SCAN+rVV10 single point of a slab in our DFT code, 2 runs (120 atoms): 436 to 797 s each on 60 vCPUs (Intel Xeon).", "r²SCAN+rVV10 single point of a slab in our DFT code, 3 runs (48 to 72 atoms): 93 to 138 s each on 16 vCPUs (Intel Xeon)."]}